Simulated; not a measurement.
{"formula": "Sc2Ir5Ge", "space_group": "Pbam", "property": "Bader charges", "method": {"name": "r²SCAN, with Bader's analysis of the density", "program": "our DFT code", "known_error": "In our tests on over 100 crystals, our DFT code's and VASP's mean charges of an element differed by 0.01 e in the median, and by about 0.3 e at most, in perchlorates, where our DFT code's match a calculation with all the electrons."}, "notes": ["Sites are numbered by element in the order of the structure's list, and are given only where an element's atoms differ by 0.05 e or more.", "A Bader charge is not an oxidation state: in a salt it's usually smaller, and in an alloy it also counts how the atoms share the space.", "Our own script averages the atoms' charges, and gives any maximum of the density on a bond between two like atoms of a non-metal or metalloid to those atoms.", "Electrons between the atoms, as in an electride, count as an atom's unless the density has a maximum there.", "The values leave out spin–orbit coupling."], "values": {"mean_charges_e": {"Sc": 1.63, "Ir": -0.72, "Ge": 0.34}, "charges_of_unlike_sites_e": {"Ir1": -0.7, "Ir2": -0.78, "Ir3": -0.66}, "mean_basin_volumes_Å3": {"Sc": 8.7, "Ir": 18.0, "Ge": 12.9}}, "structure": {"cell": {"a": 5.474, "b": 10.911, "c": 4.029}, "sites": [["Sc", "4g", 0.1933, 0.1384, 0], ["Ir", "2b", 0, 0, 0.5], ["Ir", "4g", 0.1941, 0.3897, 0], ["Ir", "4h", 0.0559, 0.7545, 0.5], ["Ge", "2d", 0, 0.5, 0.5]], "relaxed_in": "r²SCAN", "starting_structure": "a guess, made by putting other elements into another crystal's structure, and relaxing or resizing it with learned potentials"}, "ground_state": {"method": "r²SCAN", "program": "our DFT code", "energy_above_hull_meV_per_atom": 0, "magnetic_order": "none"}, "run_times": {"this_property": ["Our DFT code, r²SCAN single point with Bader charges (16 atoms, 378 k-points): 25 s on 16 vCPUs (Intel Xeon)."]}}